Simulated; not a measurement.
{"formula": "Bi3HfNbO9", "space_group": "P2_1", "property": "effective masses", "method": {"name": "r²SCAN without spin–orbit coupling or phonons, as the bare bands' conductivity masses, averaged over each edge's carriers at 300 K", "program": "The DFT code and BoltzTraP2 26.3.1"}, "notes": ["A carrier's mass is the harmonic mean over directions.", "The distance to the next band is the least at one k-point, among the states within 0.1 eV of the edge.", "Spin–orbit coupling on its heavy atoms can change the masses markedly.", "Values are capped at 50 mₑ. A heavier mass is only rough, and the interpolation's noise can make it far too light.", "Coordinates of k are in the reciprocal axes of the conventional cell.", "The remaining notes are on the crystal's structure and ground state.", "With spin–orbit coupling a gap in r²SCAN is usually too narrow, so it needn't be nearer the real one than the gap without."], "caution": "Some of these results are doubtful; see the notes after them.", "structure": {"cell": {"a": 5.488, "b": 5.557, "c": 13.278, "beta": 101.61}, "sites": [["Bi", "2a", 0.0135, 0, 0.0951], ["Bi", "2a", 0.2584, 0.0148, 0.4967], ["Bi", "2a", 0.4268, 0.9664, 0.8997], ["Hf", "2a", 0.3324, 0.5739, 0.6716], ["Nb", "2a", 0.1615, 0.5738, 0.3249], ["O", "2a", 0.0204, 0.81, 0.6258], ["O", "2a", 0.026, 0.5704, 0.1879], ["O", "2a", 0.0901, 0.2983, 0.6263], ["O", "2a", 0.2282, 0.7738, 0.9984], ["O", "2a", 0.2607, 0.2703, 1.0006], ["O", "2a", 0.3367, 0.6005, 0.8203], ["O", "2a", 0.3361, 0.616, 0.503], ["O", "2a", 0.3509, 0.8874, 0.3324], ["O", "2a", 0.4673, 0.3996, 0.3312]], "relaxed_in": "r²SCAN", "starting_structure": "a guess, made by putting other elements into another crystal's structure, and relaxing or resizing it with learned potentials"}, "values": {"electron_mass_mₑ": 0.82, "electron_masses_by_direction_mₑ": {"along b": 0.55, "at 4° from a": 0.68, "at 4° from the normal to the ab plane": 2.8}, "electron_density_of_states_mass_mₑ": 0.82, "effective_density_of_conduction_states_at_300_K_per_cm3": 1.9e+19, "conduction_bottom_at": "zone-boundary point k = (0, 0, 0.5)", "distance_to_the_next_conduction_band_eV": 0.01, "hole_mass_mₑ": 3.6, "hole_masses_by_direction_mₑ": {"along a": 1.7, "along b": 4.2, "normal to the ab plane": "over 50"}, "hole_density_of_states_mass_mₑ": 5.9, "effective_density_of_valence_states_at_300_K_per_cm3": 3.6e+20, "valence_top_at": "near k = (0.26, 0, −0.24)", "distance_to_the_next_valence_band_eV": 0.04}, "ground_state": {"method": "r²SCAN", "program": "dft", "energy_above_hull_meV_per_atom": 2, "magnetic_order": "none"}, "notes_on_the_results": {"notes": ["Holes, whose edge lies at a point near k = (0.26, 0, −0.24): 1.70 mₑ along a, 4.25 along b and 110 normal to the ab plane, with a harmonic mean of 3.60. Their density-of-states mass, with all bands and valleys, is 5.92 mₑ. At the edge's own wavevector, the next band lies 0.29 eV lower. Among the states within 0.1 eV of the edge, that vertical distance falls to about 0.04 eV.", "HSE06 puts the valence top near k = (0.5, 0.4, 0), so the holes' masses may differ from these.", "The remaining notes are on the crystal's structure and ground state.", "The ground state's band edges weren't searched for again with spin–orbit coupling, so its gap with that may be too wide.", "Without spin–orbit coupling, a wide gap in r²SCAN of an oxide of Bi is typically within about 10% of the measured edge of absorption."], "on_the_method": {"known_error": "We have no test on bands as narrow as its holes', whose masses depend strongly on the functional, and whose real carriers often hop as small polarons."}}, "run_times": {"this_property": ["r²SCAN single point with band energies, 6 runs (28 atoms, 30 k-points): from 13 s (bands at 14 k-points) to 2.3 min (bands at 320 k-points) on 16 vCPUs (AMD EPYC), summing to 7.2 min.", "r²SCAN single point with band energies (28 atoms, 30 k-points, bands at 1 k-point): 31 s on 4 vCPUs (AMD EPYC).", "BoltzTraP2, band interpolation and Boltzmann transport (28 atoms, 10 bands, 547 irreducible k-points): 20 s on 4 vCPUs (AMD EPYC).", "Together these used 2.0 vCPU-hours."]}}